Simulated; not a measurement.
{"material": "Cc Cu₂GeSe₃(010) on Cmce P(010)", "family": "junctions of semiconductors and insulators", "design": {"substrate": "P", "film": "Cu2GeSe3", "fit": 1}, "method": "One abrupt interface between two stoichiometric slabs in vacuum, at 0 K, with the film strained to the substrate. Indices are on the axes of each space group's standard setting. Each crystal was relaxed beforehand in r²SCAN+rVV10 in VASP. The learned potential PET-MAD ranked its faces and endings, and with D3 chose the arrangement, and but for magnetic metals and some other magnets set the film's thinning and inner displacements and each slab's far face, which DFT holds as they are. r²SCAN+rVV10 in our DFT code (PAW, 480 eV, dipole correction) relaxed up to 6 Å on each side of the interface, and the same atoms of each slab alone, for up to three pairs of endings. The values are those of the pair with the highest work of separation less the cost of its two cuts, which is the potential's less what the bare slabs gain in DFT. Band edges are those of the unstrained bulk crystals in HSE06, plus any spin–orbit shift from r²SCAN in VASP, lined up by the atoms' potentials in each slab's middle, and followed to the interface along any field there.", "check_against_measurements": {"summary": "The valence offsets were compared with published measurements on 103 pairs, whatever face was measured, and the conduction offsets on 40, many of them derived from measured gaps. They were 0.91 and 0.93 eV off (root mean square). Half of the valence offsets were within 0.38 eV, but 19 missed by over 1 eV, and the worst by 3.9 eV. Sorted afterwards, those with a face that is said to be made neutral by a partly filled plane, or with a warning of a field, did no better than predicting no change, and those with a gap of over 6 eV were about 1.2 eV off. The work and the dipole are unchecked. About a fifth of the library was added after this comparison: most of its magnets, ordered alloys and semimetals, every crystal of over 24 atoms, and those with Pr, Nd or a noble gas.", "properties": {"valence offset": {"bar": "missed, with a mean error in a change of 0.92 eV, against a bar of 0.35 and 1.76 for predicting no change", "least_change_taken_as_resolved": "0.95 eV"}, "conduction offset": {"bar": "missed, with a mean error in a change of 0.70 eV, against a bar of 0.35 and 1.42 for predicting no change", "least_change_taken_as_resolved": "0.95 eV"}}}, "known_limit": "Our DFT code often warns that a k-mesh, which is shifted off Γ, lacks the crystal's symmetry. For 107 bulk crystals with that warning, the HSE06 gaps were within 0.1 eV of VASP's. Its effect on the slabs is untested.", "warnings": ["Nothing tests how far the two crystals would react in time, or whether this interface could be grown. Other faces, endings or oxygen contents can give very different values."], "caution": "Some of these results are doubtful; see the notes after them.", "substrate": {"formula": "P", "space_group": "Cmce", "lattice_lengths_A": [3.287, 10.659, 4.484], "face": "(010)", "cells_in_the_ending": 1, "outer_planes_before_relaxing": "P₂, P₂ at 2.1 Å", "hse06_gap_eV": 0.39, "r2scan_rvv10_gap_without_spin_orbit_coupling_eV": 0.01, "spin_orbit_coupling_included": false, "bare_ionisation_energy_eV": 4.66, "bare_electron_affinity_eV": 4.26}, "film": {"formula": "Cu2GeSe3", "space_group": "Cc", "lattice_lengths_A": [6.754, 11.783, 6.797], "face": "(010)", "cells_in_the_ending": 1, "outer_planes_before_relaxing": "CuGeSe₂, Cu₂Se₂ at 1.9 Å", "on_the_relaxed_bare_face": "each element's outermost atom lies at a depth of 0.0 Å for Se, 0.8 Å for Ge and 0.8 Å for Cu", "note": "The lattice lengths are the unstrained crystal's, and the bare levels the strained film's.", "hse06_gap_eV": 0.48, "r2scan_rvv10_gap_without_spin_orbit_coupling_eV": 0.08, "spin_orbit_coupling_included": true, "bare_ionisation_energy_eV": 5.33, "bare_electron_affinity_eV": 4.85}, "fit": "2 cells of Cu₂GeSe₃(010) on 6 of P(010), with [101] along [20-1], in 88.4 Å² and 216 atoms; the film is strained by +2.4% and −0.4% in the plane and −0.8% along its normal", "values": {"valence_offset_eV": -0.55, "conduction_offset_eV": -0.46, "work_of_separation_J_per_m2": 0.26, "shortest_distance_across_A": 3.43, "interface_dipole_eV": 0.12, "alignment": "a broken gap (type III), with the lower conduction edge in Cu₂GeSe₃ and the higher valence edge in P"}, "standard_errors": {"valence_offset_eV": 0.2, "conduction_offset_eV": 0.2, "interface_dipole_eV": 0.2}, "definitions": {"valence_offset_eV": "The film's valence edge less the substrate's.", "conduction_offset_eV": "The film's conduction edge less the substrate's.", "work_of_separation_J_per_m2": "The energy to part the interface into two relaxed slabs, with the film still strained.", "shortest_distance_across_A": "The shortest distance between an atom of the substrate and one of the film.", "interface_dipole_eV": "How far joining raises the film's levels against the substrate's, from where a common vacuum level puts them.", "standard_errors": "Rough allowances for tied endings, a field in a slab, charge in r²SCAN's bands or a semimetal's gap on the k-mesh. They aren't statistical, and leave out the method's own error."}, "search": ["the learned potential PET-MAD, with D3's dispersion, relaxed 32 placings, and has a work of separation of 0.27 J/m² for this one", "P ends, before relaxing and in one cell of its face, in P₂, P₂ at 2.1 Å", "Cu₂GeSe₃ ends, before relaxing and in one cell of its face, in CuGeSe₂, Cu₂Se₂ at 1.9 Å"], "other_endings": [], "bonding": "shortest distance across 3.43 Å (Se–P, the film's atom first); contacts within 1.17 times their covalent radii and 0.7 Å of both atoms' shortest: none", "structure": {"cell_A": [[6.574, 4.484, 0.0], [-6.574, 8.967, 0.0], [0.0, 0.0, 64.0]], "symbols": "P P P P P P P P P P P P P P P P P P P P P P P P P P P P P P P P P P P P P P P P P P P P P P P P P P P P P P P P P P P P P P P P P P P P P P P P P P P P P P P P P P P P P P P P P P P P P P P P P P P P P P P P P P P P P P P P P P P P P P P P Se Se Cu Ge Cu Se Se Cu Ge Cu Se Se Se Se Cu Ge Cu Se Se Cu Ge Cu Se Se Se Se Cu Ge Cu Se Se Cu Ge Cu Se Se Se Se Cu Ge Cu Se Se Cu Ge Cu Se Se Se Se Cu Ge Cu Se Se Cu Ge Cu Se Se Se Se Cu Ge Cu Se Se Cu Ge Cu Se Se Se Se Cu Ge Cu Se Se Cu Ge Cu Se Se Se Se Cu Ge Cu Se Se Cu Ge Cu Se Se", "substrate_atoms": 120, "positions_from_the_learned_potential_A": [[-1.65, 6.38, 7.78], [-3.3, 4.92, 7.77], [-1.65, 7.16, 9.87], [-3.3, 8.62, 9.87], [-3.29, 6.34, 13.09], [-1.64, 4.87, 13.09], [-3.29, 7.11, 15.2], [-1.64, 8.58, 15.2], [-1.64, 6.34, 18.42], [-3.29, 4.87, 18.42], [-1.64, 7.11, 20.53], [-3.29, 8.58, 20.53], [-3.29, 6.34, 23.75], [-1.64, 4.87, 23.75], [-3.29, 7.11, 25.86], [-1.64, 8.58, 25.86], [-1.63, 6.25, 29.05], [-3.28, 4.79, 29.06], [-1.64, 7.02, 31.15], [-3.27, 8.5, 31.11], [-1.65, 10.86, 7.78], [-3.3, 9.4, 7.77], [-1.65, 11.64, 9.87], [3.28, 4.14, 9.87], [-3.29, 10.82, 13.09], [-1.64, 9.35, 13.09], [3.29, 2.63, 15.2], [4.93, 4.1, 15.2], [-1.64, 10.82, 18.42], [-3.29, 9.35, 18.42], [-1.64, 11.6, 20.53], [3.29, 4.1, 20.53], [-3.29, 10.82, 23.75], [-1.64, 9.35, 23.75], [3.29, 2.63, 25.86], [4.93, 4.1, 25.86], [-1.63, 10.74, 29.04], [-3.28, 9.27, 29.01], [-1.64, 11.49, 31.15], [3.29, 4.0, 31.2], [1.64, 1.89, 7.78], [-0.01, 0.44, 7.77], [1.64, 2.67, 9.87], [-0.01, 4.14, 9.87], [-0.0, 1.85, 13.09], [-4.93, 9.35, 13.09], [0.0, 2.63, 15.2], [1.64, 4.1, 15.2], [1.64, 1.85, 18.42], [-0.0, 0.39, 18.42], [1.64, 2.63, 20.53], [0.0, 4.1, 20.53], [-0.0, 1.85, 23.75], [-4.93, 9.35, 23.75], [0.0, 2.63, 25.86], [1.64, 4.1, 25.86], [1.65, 1.77, 29.06], [0.01, 0.3, 29.08], [1.65, 2.54, 31.16], [0.03, 4.03, 31.13], [1.64, 6.38, 7.78], [-0.01, 4.92, 7.77], [1.64, 7.16, 9.87], [-0.01, 8.62, 9.87], [-0.0, 6.34, 13.09], [1.64, 4.87, 13.09], [-0.0, 7.11, 15.2], [1.64, 8.58, 15.2], [1.64, 6.34, 18.42], [-0.0, 4.87, 18.42], [1.64, 7.11, 20.53], [0.0, 8.58, 20.53], [-0.0, 6.34, 23.75], [1.64, 4.87, 23.75], [-0.0, 7.11, 25.86], [1.64, 8.58, 25.86], [1.66, 6.25, 29.05], [0.01, 4.78, 29.03], [1.65, 7.02, 31.14], [0.0, 8.49, 31.17], [1.64, 10.86, 7.78], [-0.01, 9.4, 7.77], [-4.94, 7.16, 9.87], [-0.01, 13.1, 9.87], [-0.0, 10.82, 13.09], [1.64, 9.35, 13.09], [0.0, 11.6, 15.2], [-4.93, 8.58, 15.2], [1.64, 10.82, 18.42], [-0.0, 9.35, 18.42], [-4.93, 7.11, 20.53], [-0.0, 13.06, 20.53], [-0.0, 10.82, 23.75], [1.64, 9.35, 23.75], [0.0, 11.6, 25.86], [-4.93, 8.58, 25.86], [1.65, 10.73, 29.09], [0.01, 9.27, 29.08], [-4.91, 7.03, 31.18], [0.01, 12.97, 31.17], [4.92, 6.38, 7.78], [3.28, 4.92, 7.77], [-1.65, 2.67, 9.87], [3.28, 8.62, 9.87], [3.29, 6.34, 13.09], [4.93, 4.87, 13.09], [3.29, 7.11, 15.2], [-1.64, 4.1, 15.2], [4.93, 6.34, 18.42], [3.29, 4.87, 18.42], [-1.64, 2.63, 20.53], [3.29, 8.58, 20.53], [3.29, 6.34, 23.75], [4.93, 4.87, 23.75], [3.29, 7.11, 25.86], [-1.64, 4.1, 25.86], [4.94, 6.25, 29.11], [3.3, 4.79, 29.1], [-1.63, 2.57, 31.2], [3.29, 8.51, 31.15], [2.63, 4.09, 56.13], [-0.57, 1.87, 56.23], [4.87, 4.46, 55.36], [1.6, 2.13, 55.46], [-1.45, 2.77, 54.16], [-3.87, 9.58, 54.07], [-0.62, 5.07, 54.04], [-4.77, 7.33, 54.08], [5.22, 4.02, 52.14], [1.74, 1.68, 52.13], [2.68, 3.95, 52.11], [-0.66, 1.8, 52.1], [-3.95, 9.65, 50.13], [-0.61, 5.06, 50.12], [-1.55, 2.81, 50.12], [-4.65, 7.39, 50.1], [5.08, 4.01, 48.22], [2.69, 3.98, 48.19], [-0.6, 1.73, 48.2], [1.79, 1.77, 48.16], [-1.36, 2.91, 46.29], [-4.83, 7.29, 46.27], [-3.9, 9.55, 46.26], [-0.66, 5.17, 46.26], [2.63, 4.05, 44.28], [-0.61, 1.7, 44.28], [5.03, 3.93, 44.27], [1.92, 1.79, 44.25], [-1.49, 2.88, 42.38], [-3.89, 9.58, 42.34], [-0.6, 5.1, 42.35], [-4.79, 7.37, 42.31], [5.21, 4.03, 40.44], [1.74, 1.69, 40.42], [2.68, 3.94, 40.42], [-0.66, 1.81, 40.41], [-3.94, 9.65, 38.45], [-0.6, 5.07, 38.43], [-1.54, 2.8, 38.41], [-4.64, 7.39, 38.41], [5.07, 3.99, 36.5], [2.66, 3.94, 36.51], [-0.59, 1.73, 36.47], [1.83, 1.65, 36.42], [-1.66, 3.16, 34.96], [-4.95, 7.81, 35.11], [-3.86, 9.76, 34.36], [-0.71, 5.22, 34.46], [-3.94, 6.33, 56.13], [-0.57, 8.59, 56.23], [-1.71, 6.7, 55.36], [1.6, 8.85, 55.46], [-1.45, 9.49, 54.16], [2.7, 7.33, 54.07], [-0.62, 11.79, 54.04], [1.8, 5.09, 54.08], [-1.35, 6.26, 52.14], [1.74, 8.4, 52.13], [-3.89, 6.19, 52.11], [-0.66, 8.53, 52.1], [2.63, 7.41, 50.13], [-0.61, 11.79, 50.12], [-1.55, 9.54, 50.12], [1.92, 5.15, 50.1], [-1.49, 6.25, 48.22], [-3.89, 6.22, 48.19], [-0.6, 8.46, 48.2], [1.79, 8.49, 48.16], [-1.36, 9.63, 46.29], [1.74, 5.05, 46.27], [2.68, 7.31, 46.26], [-0.66, 11.89, 46.26], [-3.95, 6.29, 44.28], [-0.61, 8.43, 44.28], [-1.55, 6.17, 44.27], [1.92, 8.51, 44.25], [-1.49, 9.61, 42.38], [2.69, 7.34, 42.34], [-0.6, 11.82, 42.35], [1.79, 5.13, 42.31], [-1.36, 6.27, 40.44], [1.74, 8.41, 40.42], [-3.9, 6.19, 40.42], [-0.66, 8.53, 40.41], [2.64, 7.41, 38.45], [-0.61, 11.8, 38.43], [-1.54, 9.52, 38.41], [1.93, 5.15, 38.4], [-1.5, 6.23, 36.5], [-3.9, 6.21, 36.5], [-0.58, 8.46, 36.47], [1.83, 8.42, 36.44], [-1.63, 9.93, 34.99], [1.54, 5.48, 35.11], [2.66, 7.44, 34.4], [-0.64, 11.96, 34.47]], "relaxed_positions_A": [[-1.65, 6.38, 7.78], [-3.3, 4.92, 7.77], [-1.65, 7.16, 9.87], [-3.3, 8.62, 9.87], [-3.29, 6.34, 13.09], [-1.64, 4.87, 13.09], [-3.29, 7.11, 15.2], [-1.64, 8.58, 15.2], [-1.64, 6.34, 18.42], [-3.29, 4.87, 18.42], [-1.64, 7.11, 20.53], [-3.29, 8.58, 20.53], [-3.29, 6.34, 23.75], [-1.64, 4.87, 23.75], [-3.29, 7.11, 25.86], [-1.64, 8.58, 25.86], [-1.63, 6.26, 29.05], [-3.28, 4.78, 29.05], [-1.64, 7.02, 31.18], [-3.27, 8.5, 31.14], [-1.65, 10.86, 7.78], [-3.3, 9.4, 7.77], [-1.65, 11.64, 9.87], [3.28, 4.14, 9.87], [-3.29, 10.82, 13.09], [-1.64, 9.35, 13.09], [3.29, 2.63, 15.2], [4.93, 4.1, 15.2], [-1.64, 10.82, 18.42], [-3.29, 9.35, 18.42], [-1.64, 11.6, 20.53], [3.29, 4.1, 20.53], [-3.29, 10.82, 23.75], [-1.64, 9.35, 23.75], [3.29, 2.63, 25.86], [4.93, 4.1, 25.86], [-1.64, 10.75, 29.04], [-3.28, 9.27, 29.03], [-1.64, 11.49, 31.17], [3.29, 4.0, 31.22], [1.64, 1.89, 7.78], [-0.01, 0.44, 7.77], [1.64, 2.67, 9.87], [-0.01, 4.14, 9.87], [0.0, 1.85, 13.09], [-4.93, 9.35, 13.09], [0.0, 2.63, 15.2], [1.64, 4.1, 15.2], [1.64, 1.85, 18.42], [0.0, 0.39, 18.42], [1.64, 2.63, 20.53], [0.0, 4.1, 20.53], [0.0, 1.85, 23.75], [-4.93, 9.35, 23.75], [0.0, 2.63, 25.86], [1.64, 4.1, 25.86], [1.64, 1.77, 29.06], [0.0, 0.29, 29.08], [1.64, 2.53, 31.18], [0.02, 4.03, 31.15], [1.64, 6.38, 7.78], [-0.01, 4.92, 7.77], [1.64, 7.16, 9.87], [-0.01, 8.62, 9.87], [0.0, 6.34, 13.09], [1.64, 4.87, 13.09], [0.0, 7.11, 15.2], [1.64, 8.58, 15.2], [1.64, 6.34, 18.42], [0.0, 4.87, 18.42], [1.64, 7.11, 20.53], [0.0, 8.58, 20.53], [0.0, 6.34, 23.75], [1.64, 4.87, 23.75], [0.0, 7.11, 25.86], [1.64, 8.58, 25.86], [1.65, 6.27, 29.05], [0.01, 4.79, 29.03], [1.65, 7.03, 31.17], [-0.0, 8.5, 31.21], [1.64, 10.86, 7.78], [-0.01, 9.4, 7.77], [-4.94, 7.16, 9.87], [-0.01, 13.1, 9.87], [0.0, 10.82, 13.09], [1.64, 9.35, 13.09], [0.0, 11.6, 15.2], [-4.93, 8.58, 15.2], [1.64, 10.82, 18.42], [0.0, 9.35, 18.42], [-4.93, 7.11, 20.53], [0.0, 13.06, 20.53], [0.0, 10.82, 23.75], [1.64, 9.35, 23.75], [0.0, 11.6, 25.86], [-4.93, 8.58, 25.86], [1.65, 10.74, 29.08], [0.0, 9.28, 29.09], [-4.91, 7.03, 31.2], [0.0, 12.97, 31.19], [4.92, 6.38, 7.78], [3.28, 4.92, 7.77], [-1.65, 2.67, 9.87], [3.28, 8.62, 9.87], [3.29, 6.34, 13.09], [4.93, 4.87, 13.09], [3.29, 7.11, 15.2], [-1.64, 4.1, 15.2], [4.93, 6.34, 18.42], [3.29, 4.87, 18.42], [-1.64, 2.63, 20.53], [3.29, 8.58, 20.53], [3.29, 6.34, 23.75], [4.93, 4.87, 23.75], [3.29, 7.11, 25.86], [-1.64, 4.1, 25.86], [4.93, 6.25, 29.11], [3.29, 4.79, 29.11], [-1.62, 2.57, 31.21], [3.29, 8.52, 31.17], [2.64, 4.07, 56.13], [-0.56, 1.85, 56.23], [4.88, 4.44, 55.37], [1.61, 2.11, 55.47], [-1.43, 2.75, 54.16], [-3.86, 9.56, 54.07], [-0.61, 5.05, 54.04], [-4.76, 7.31, 54.09], [5.23, 4.0, 52.15], [1.75, 1.66, 52.13], [2.69, 3.93, 52.12], [-0.65, 1.78, 52.1], [-3.93, 9.64, 50.13], [-0.6, 5.05, 50.13], [-1.53, 2.79, 50.13], [-4.64, 7.37, 50.11], [5.09, 3.99, 48.23], [2.7, 3.96, 48.19], [-0.59, 1.72, 48.2], [1.8, 1.75, 48.17], [-1.35, 2.89, 46.29], [-4.82, 7.27, 46.27], [-3.89, 9.53, 46.27], [-0.65, 5.15, 46.26], [2.64, 4.03, 44.29], [-0.6, 1.68, 44.28], [5.04, 3.91, 44.28], [1.93, 1.77, 44.26], [-1.48, 2.87, 42.38], [-3.88, 9.56, 42.35], [-0.59, 5.08, 42.36], [-4.78, 7.35, 42.32], [5.22, 4.01, 40.44], [1.75, 1.67, 40.43], [2.69, 3.93, 40.42], [-0.65, 1.79, 40.42], [-3.94, 9.64, 38.45], [-0.6, 5.06, 38.42], [-1.54, 2.81, 38.44], [-4.64, 7.38, 38.42], [5.06, 3.99, 36.48], [2.66, 3.93, 36.51], [-0.6, 1.72, 36.5], [1.81, 1.67, 36.43], [-1.69, 3.17, 35.02], [-4.94, 7.81, 35.1], [-3.88, 9.76, 34.38], [-0.7, 5.21, 34.44], [-3.93, 6.31, 56.13], [-0.56, 8.57, 56.23], [-1.7, 6.68, 55.37], [1.61, 8.83, 55.47], [-1.43, 9.47, 54.16], [2.71, 7.32, 54.07], [-0.61, 11.77, 54.04], [1.81, 5.07, 54.09], [-1.34, 6.24, 52.15], [1.75, 8.38, 52.13], [-3.88, 6.18, 52.12], [-0.65, 8.51, 52.1], [2.64, 7.39, 50.13], [-0.6, 11.77, 50.13], [-1.53, 9.52, 50.13], [1.93, 5.13, 50.11], [-1.48, 6.23, 48.23], [-3.88, 6.2, 48.19], [-0.59, 8.44, 48.2], [1.8, 8.47, 48.17], [-1.35, 9.62, 46.29], [1.75, 5.03, 46.27], [2.69, 7.29, 46.27], [-0.65, 11.88, 46.26], [-3.93, 6.27, 44.29], [-0.6, 8.41, 44.28], [-1.53, 6.16, 44.28], [1.93, 8.5, 44.26], [-1.48, 9.59, 42.38], [2.7, 7.32, 42.35], [-0.59, 11.8, 42.36], [1.8, 5.11, 42.32], [-1.35, 6.25, 40.44], [1.75, 8.39, 40.43], [-3.89, 6.17, 40.42], [-0.65, 8.51, 40.42], [2.64, 7.4, 38.45], [-0.6, 11.78, 38.42], [-1.54, 9.53, 38.44], [1.94, 5.14, 38.42], [-1.5, 6.22, 36.46], [-3.9, 6.2, 36.5], [-0.59, 8.45, 36.5], [1.81, 8.44, 36.44], [-1.64, 9.94, 35.03], [1.53, 5.47, 35.1], [2.63, 7.43, 34.43], [-0.63, 11.97, 34.48]], "largest_force_eV_per_A": 0.053}, "notes_on_the_results": {"warnings": ["r²SCAN all but closes P's gap, so its edges are less sure.", "In r²SCAN's narrower gaps the two crystals' bands overlap, so charge that passes between them may make the offsets too small."]}, "run_times": ["structure search with the learned potential PET-MAD and D3 (216 atoms): 410 s on 16 vCPUs (Intel Xeon).", "r²SCAN+rVV10 potentials and edges of a bulk crystal in our DFT code, 2 runs (4 to 12 atoms): 6 to 21 s each on 16 vCPUs (AMD EPYC).", "HSE06 band edges of a bulk crystal in our DFT code, 2 runs (4 to 12 atoms): 7 to 28 s each on 16 vCPUs (AMD EPYC).", "r²SCAN+rVV10 relaxation of a slab in our DFT code, 3 runs (96 to 216 atoms): 125 to 794 s each on 16 vCPUs (Intel Xeon).", "r²SCAN+rVV10 single point of a slab in our DFT code, 3 runs (96 to 216 atoms): 71 to 782 s each on 16 vCPUs (AMD EPYC, Intel Xeon)."]}